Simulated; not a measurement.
{"formula": "AgSnP14", "space_group": "Pnma", "property": "orbital make-up of the electronic states", "method": {"name": "r²SCAN, with Löwdin's projections of the states", "program": "our DFT code", "known_error": "In our tests on 61 crystals, our DFT code and VASP agreed within 0.05 eV on a centre and 1 point on a share nine times in ten, but another choice of orbitals often changes a share by 10 to 60% of itself, and typically moves a centre by 0.1 eV, or by 0.3 for an early metal's d and 0.7 for a metal's p."}, "notes": ["Our DFT code projects the states on free atoms' orbitals, made orthogonal by Löwdin's method, and our own script averages over energy, so counts and shares are approximate.", "A shell's centre is the mean energy of the middle 80% of its filled states, over all its element's atoms, and its marks are the means around their 10% and 90% points. Its count includes its share of the bonds, so a formally empty shell has one too.", "Energies are from the Fermi level, and states are counted down to −12 eV, or −17 for Sn 5s, Sn 5p and P 3p. A shell may have gaps between its marks, so its centre is a mean and needn't be a level. Weight in a distant band can pull a mark far out, and the centre too.", "Densities of states are of both spins, and are converged to about 5%, except beside narrow peaks and in dips. Those at the Fermi level are averaged over about 0.1 eV, so beside a steep edge they take in its tail.", "The rest of the states lies in shells that aren't named, such as most elements' outer s, or in no orbital, as between the atoms. Most metals' empty p shells aren't projected on, so their neighbours' counts and shares take in part of that weight.", "These states are calculated without spin–orbit coupling, which would split Sn 5p."], "values": {"filled_shells": {"Ag 4d": {"electrons_per_atom": 9.8, "centre_eV": -4.26, "lower_mark_eV": -5.2, "upper_mark_eV": -2.4}, "Sn 5s": {"electrons_per_atom": 1.7, "centre_eV": -5.86, "lower_mark_eV": -9.5, "upper_mark_eV": -1.4}, "Sn 5p": {"electrons_per_atom": 2.0, "centre_eV": -2.89, "lower_mark_eV": -9.5, "upper_mark_eV": -0.4}, "P 3p": {"electrons_per_atom": 3.4, "centre_eV": -4.03, "lower_mark_eV": -10.0, "upper_mark_eV": -1.1}}, "states_at_the_fermi_level_per_eV_per_atom": 0.25, "mean_states_per_eV_per_atom_in_ranges_from_the_fermi_level": {"−1.5 to 0 eV": 0.4, "−0.3 to 0 eV": 0.2, "0 to 0.3 eV": 0.21, "0 to 1.5 eV": 0.041}, "shares_at_the_fermi_level_percent": {"P 3p": 67, "Sn 5p": 16, "Sn 5s": 6, "Ag 4d": 3, "the rest": 8}, "states_at_the_fermi_level_per_eV_per_atom_of_its_element": {"Ag 4d": 0.12, "Sn 5s": 0.24, "Sn 5p": 0.66, "P 3p": 0.19}}, "structure": {"cell": {"a": 13.189, "b": 9.788, "c": 10.883}, "sites": [["Ag", "4c", 0.1789, 0.25, -0.0018], ["Sn", "4c", 0.3407, 0.25, 0.3811], ["P", "4c", 0.0365, 0.25, 0.162], ["P", "4c", 0.0818, 0.25, 0.5975], ["P", "4c", 0.3294, 0.25, 0.1398], ["P", "4c", 0.4459, 0.25, 0.7787], ["P", "8d", 0.0256, 0.5766, 0.1539], ["P", "8d", 0.0654, 0.0817, 0.2902], ["P", "8d", 0.0734, 0.5803, 0.5827], ["P", "8d", 0.1401, 0.0538, 0.8577], ["P", "8d", 0.1755, 0.0772, 0.6619]], "relaxed_in": "r²SCAN", "starting_structure": "a guess, made by putting other elements into another crystal's structure, and relaxing or resizing it with learned potentials"}, "ground_state": {"method": "r²SCAN", "program": "our DFT code", "energy_above_hull_meV_per_atom": 19, "magnetic_order": "none"}, "notes_on_the_results": {"notes": ["Within 1.5 eV of the Fermi level the density of states, per eV and atom and averaged over about 0.1 eV, is highest (0.56) at −1.00 eV. Unaveraged, it is under 0.002, as in a gap or a very light band, from about +0.27 to +1.57 eV.", "The remaining notes are on the crystal's structure and ground state.", "The ground state's Fermi level lies about 0.3 eV below a gap of about 1.3 eV, with 4 holes between them for every 64 atoms."]}, "run_times": {"this_property": ["Our DFT code, r²SCAN single point with density of states (64 atoms, 48 k-points, 210-point k-mesh for the density of states): 5.4 min on 16 vCPUs (AMD EPYC)."]}}